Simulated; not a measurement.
{"material": "Im-3m Fe(111) on I4/mcm TlInTe₂(110)", "family": "metals on semiconductors and insulators", "design": {"substrate": "TlInTe2", "film": "Fe", "fit": 1}, "method": "One abrupt interface between two stoichiometric slabs in vacuum, at 0 K, with the film strained to the substrate. Indices are on the axes of each space group's standard setting. Each crystal was relaxed beforehand in r²SCAN+rVV10 in VASP. The learned potential PET-MAD ranked its faces and endings, and with D3 chose the arrangement, and but for magnetic metals and some other magnets set the film's thinning and inner displacements and each slab's far face, which DFT holds as they are. r²SCAN+rVV10 in our DFT code (PAW, 480 eV, dipole correction) relaxed up to 6 Å on each side of the interface, and the same atoms of each slab alone, for up to three pairs of endings. The values are those of the pair with the highest work of separation less the cost of its two cuts, which is the potential's less what the bare slabs gain in DFT. Band edges are those of the unstrained bulk crystals in HSE06, plus any spin–orbit shift from r²SCAN in VASP, lined up by the atoms' potentials in each slab's middle, and followed to the interface along any field there.", "check_against_measurements": {"summary": "The barriers were compared with published measurements on 249 pairs, whatever face was measured and with a pair's two barriers related by its measured gap, and were 0.45 eV off for electrons and 0.53 for holes (root mean square), with the largest misses on wide gaps. Their differences between two substrates under one metal beat predicting none, though for electrons only narrowly without the gaps of over 5 eV, but those between two metals on one substrate didn't: they were 0.44 eV off against 0.38, though 70% of those measured at 0.2 eV or more had the right sign. The works were compared with those of 62 pairs, mostly from liquid drops on ceramics or glass and then raised by 28% (the median by which the solid metals' calculated surface energies exceed their liquids' measured surface tensions), and were 0.76 J/m² too high on average, most of all on nitrides, SiC and diamond, and their differences were worse than predicting none (1.04 against 0.54 J/m²). The dipole is unchecked. Where two metals' barriers were calculated to differ by 0.65 eV or more, the measured difference was typically a third of that, so a ranking of metals is the calculation's, and may not hold in real contacts. The 25 electron barriers that were calculated at 0.6 eV or less, with 1.5 eV or more for holes, were 0.5 eV too low on average. About a fifth of the library was added after this comparison: most of its magnets, ordered alloys and semimetals, every crystal of over 24 atoms, and those with Pr, Nd or a noble gas. Eleven electron barriers with those metals, seven of them Cr's, were then 0.77 eV off, or 0.43 without Cr on BN, which was 2.2 eV too low. Three more were stopped unfinished.", "properties": {"electron barrier": {"bar": "missed, with an error in a change of substrate of 0.63 eV, against a bar of 0.40 and 1.31 for predicting no change", "least_change_taken_as_resolved": "0.65 eV"}, "hole barrier": {"bar": "missed, with an error in a change of substrate of 0.80 eV, against a bar of 0.40 and 1.71 for predicting no change", "least_change_taken_as_resolved": "0.8 eV"}}, "failed": {"a barrier's change between two metals on one substrate": "an error of 0.44 eV, against a bar of 0.40 and 0.38 for predicting no change", "work of separation": "an error in a change of 1.04 J/m², against a bar of 0.45 and 0.54 for predicting no change"}}, "known_limit": "Against measurements of liquid metals on crystals with a gap, this method's works of separation did worse than predicting no change. They are those of ideal, clean faces, and can be many times the measured ones, above all on diamond, SiC and nitrides.", "warnings": ["Spin–orbit coupling may close or invert TlInTe₂'s gap, which these edges don't allow for, so they may be out by a few tenths of an eV.", "Nothing tests how far the two crystals would react in time, or whether this interface could be grown. Other faces, endings or oxygen contents can give very different values."], "caution": "Some of these results are doubtful; see the notes after them.", "substrate": {"formula": "TlInTe2", "space_group": "I4/mcm", "lattice_lengths_A": [8.534, 8.534, 7.23], "face": "(110)", "cells_in_the_ending": 1, "outer_planes_before_relaxing": "Tl, Te at 0.8 Å (the cut goes through a plane of Tl₂, and leaves it partly filled, with Tl)", "on_the_relaxed_bare_face": "each element's outermost atom lies at a depth of 0.0 Å for Tl, 0.4 Å for Te and 2.6 Å for In", "hse06_gap_eV": 0.91, "r2scan_rvv10_gap_without_spin_orbit_coupling_eV": 0.71, "spin_orbit_coupling_included": true, "bare_ionisation_energy_eV": 4.49, "bare_electron_affinity_eV": 3.58}, "film": {"formula": "Fe", "space_group": "Im-3m", "lattice_lengths_A": [2.855, 2.855, 2.855], "face": "(111)", "cells_in_the_ending": 1, "outer_planes_before_relaxing": "Fe, Fe at 0.8 Å, Fe at 1.6 Å, Fe at 2.5 Å", "note": "The lattice lengths are the unstrained crystal's, and the bare levels the strained film's.", "bare_work_function_eV": 3.88}, "fit": "3 cells of Fe(111) on 1 of TlInTe₂(110), with [11-2] along [1-1-1], in 43.6 Å² and 74 atoms; the film is strained by +3.4% and −0.4% in the plane and −1.7% along its normal", "values": {"electron_barrier_eV": 0.25, "hole_barrier_eV": 0.66, "work_of_separation_J_per_m2": 1.46, "shortest_distance_across_A": 2.51, "interface_dipole_eV": 0.04}, "standard_errors": {}, "definitions": {"electron_barrier_eV": "The substrate's conduction edge less the Fermi level.", "hole_barrier_eV": "The Fermi level less the substrate's valence edge.", "work_of_separation_J_per_m2": "The energy to part the interface into two relaxed slabs, with the film still strained.", "shortest_distance_across_A": "The shortest distance between an atom of the substrate and one of the film.", "interface_dipole_eV": "How far joining raises the film's levels against the substrate's, from where a common vacuum level puts them."}, "search": ["the learned potential PET-MAD, with D3's dispersion, relaxed 32 placings, and has a work of separation of 1.99 J/m² for this one", "TlInTe₂ ends, before relaxing and in one cell of its face, in Tl, Te at 0.8 Å (the cut goes through a plane of Tl₂, and leaves it partly filled, with Tl)", "the potential has no spin, and was given Cr in place of Fe", "in the search, ferromagnetic Fe kept its bulk's structure throughout"], "other_endings": [], "bonding": "shortest distance across 2.51 Å (Fe–Te, the film's atom first); contacts within 1.17 times their covalent radii and 0.7 Å of both atoms' shortest: Fe–Te 18.3 per nm² at 2.51–3.08 Å, Fe–Tl 6.9 per nm² at 2.59–2.90 Å", "structure": {"cell_A": [[7.035, 0.0, 0.0], [-3.319, 6.202, 0.0], [0.0, 0.0, 50.4]], "symbols": "Tl Te In In Te Te Te Tl Tl Te In In Te Te Te Tl Tl Te In In Te Te Te Tl Tl Te In In Te Te Te Tl Fe Fe Fe Fe Fe Fe Fe Fe Fe Fe Fe Fe Fe Fe Fe Fe Fe Fe Fe Fe Fe Fe Fe Fe Fe Fe Fe Fe Fe Fe Fe Fe Fe Fe Fe Fe Fe Fe Fe Fe Fe Fe", "substrate_atoms": 32, "positions_from_the_learned_potential_A": [[2.79, 4.55, 7.63], [4.48, 1.54, 8.01], [3.48, 0.05, 10.18], [-1.63, 3.06, 10.19], [-2.6, 5.72, 10.22], [1.13, 3.58, 10.26], [4.44, 1.54, 12.37], [0.93, 1.55, 13.26], [2.79, 4.65, 13.26], [-0.73, 4.65, 14.1], [-1.66, 3.1, 16.28], [3.52, 0.0, 16.28], [2.58, 2.67, 16.28], [6.31, 0.43, 16.28], [-0.73, 4.65, 18.45], [2.79, 4.65, 19.29], [0.93, 1.55, 19.29], [4.45, 1.55, 20.13], [3.52, -0.0, 22.31], [5.38, 3.1, 22.31], [-2.6, 5.77, 22.31], [1.14, 3.53, 22.31], [4.45, 1.55, 24.49], [0.93, 1.55, 25.33], [2.79, 4.65, 25.33], [-0.78, 4.81, 26.63], [5.68, 2.06, 27.74], [-0.65, 6.0, 29.16], [2.6, 2.55, 27.95], [1.98, 5.95, 30.54], [4.94, 3.71, 30.58], [1.16, 2.26, 30.39], [-1.94, 3.93, 42.77], [-0.7, 5.99, 41.96], [-3.04, 5.99, 41.15], [-1.94, 3.93, 40.34], [-0.7, 5.99, 39.53], [-3.04, 5.99, 38.72], [-1.94, 3.93, 37.91], [-0.7, 5.99, 37.1], [-3.04, 5.99, 36.29], [-1.94, 3.93, 35.48], [-0.7, 5.99, 34.66], [-3.04, 5.99, 33.85], [-1.94, 3.93, 33.04], [-0.7, 5.99, 32.23], [1.65, 5.99, 42.77], [-0.83, 1.86, 41.96], [3.86, 1.86, 41.15], [1.65, 5.99, 40.34], [-0.83, 1.86, 39.53], [3.86, 1.86, 38.72], [1.65, 5.99, 37.91], [-0.83, 1.86, 37.1], [3.86, 1.86, 36.29], [1.65, 5.99, 35.48], [-0.83, 1.86, 34.66], [3.86, 1.86, 33.85], [1.65, 5.99, 33.04], [-0.83, 1.86, 32.23], [1.51, 1.86, 42.77], [2.75, 3.93, 41.96], [0.41, 3.93, 41.15], [1.51, 1.86, 40.34], [2.75, 3.93, 39.53], [0.41, 3.93, 38.72], [1.51, 1.86, 37.91], [2.75, 3.93, 37.1], [0.41, 3.93, 36.29], [1.51, 1.86, 35.48], [2.75, 3.93, 34.66], [0.41, 3.93, 33.85], [1.51, 1.86, 33.04], [2.75, 3.93, 32.23]], "relaxed_positions_A": [[2.79, 4.55, 7.63], [4.48, 1.54, 8.01], [3.48, 0.05, 10.18], [-1.63, 3.06, 10.19], [-2.6, 5.72, 10.22], [1.13, 3.58, 10.26], [4.44, 1.54, 12.37], [0.93, 1.55, 13.26], [2.79, 4.65, 13.26], [-0.73, 4.65, 14.1], [-1.66, 3.1, 16.28], [3.52, 0.0, 16.28], [2.58, 2.67, 16.28], [6.31, 0.43, 16.28], [-0.73, 4.65, 18.45], [2.79, 4.65, 19.29], [0.93, 1.55, 19.29], [4.45, 1.55, 20.13], [3.52, 0.0, 22.31], [5.38, 3.1, 22.31], [-2.6, 5.77, 22.31], [1.14, 3.53, 22.31], [4.45, 1.55, 24.49], [0.93, 1.55, 25.33], [2.79, 4.65, 25.33], [-0.74, 4.68, 26.42], [5.7, 1.99, 27.76], [-0.5, 5.92, 28.91], [2.62, 2.46, 28.0], [1.9, 5.94, 30.58], [5.1, 3.91, 30.61], [1.22, 2.28, 30.53], [-1.92, 3.99, 42.79], [-0.68, 6.05, 41.98], [-3.02, 6.05, 41.17], [-1.92, 3.99, 40.36], [-0.68, 6.05, 39.55], [-3.02, 6.05, 38.74], [-1.92, 3.99, 37.93], [-0.68, 6.05, 37.1], [-3.04, 6.04, 36.3], [-1.93, 3.96, 35.49], [-0.7, 6.02, 34.62], [-3.05, 6.03, 33.78], [-1.92, 3.95, 33.11], [-0.71, 6.03, 32.22], [1.67, 6.05, 42.79], [-0.81, 1.92, 41.98], [3.88, 1.92, 41.17], [1.67, 6.05, 40.36], [-0.81, 1.92, 39.55], [3.88, 1.92, 38.74], [1.67, 6.05, 37.93], [-0.81, 1.91, 37.11], [3.87, 1.9, 36.3], [1.64, 6.03, 35.49], [-0.84, 1.89, 34.66], [3.84, 1.89, 33.77], [1.62, 6.0, 33.1], [-0.93, 1.81, 32.29], [1.54, 1.92, 42.79], [2.77, 3.99, 41.98], [0.43, 3.99, 41.17], [1.54, 1.92, 40.36], [2.77, 3.99, 39.55], [0.43, 3.99, 38.74], [1.54, 1.92, 37.93], [2.77, 3.98, 37.12], [0.42, 3.97, 36.3], [1.52, 1.89, 35.48], [2.76, 3.96, 34.67], [0.42, 3.94, 33.8], [1.5, 1.87, 33.07], [2.79, 3.95, 32.32]], "largest_force_eV_per_A": 0.031}, "notes_on_the_results": {"warnings": ["TlInTe₂'s bare levels, and so the dipole, are those of its partly filled plane, and may be far from a real surface's. So may the line-up, where the crystals hardly bond.", "The joined cell has rearranged, moving an atom of Te in TlInTe₂ by 2.6 Å, and another search could end elsewhere."]}, "run_times": ["structure search with the learned potential PET-MAD and D3 (74 atoms): 155 s on 16 vCPUs (AMD EPYC).", "r²SCAN+rVV10 potentials and edges of a bulk crystal in our DFT code (8 atoms): 8 s on 16 vCPUs (Intel Xeon).", "HSE06 band edges of a bulk crystal in our DFT code (8 atoms): 12 s on 16 vCPUs (AMD EPYC).", "r²SCAN+rVV10 relaxation of a slab in our DFT code, 4 runs (32 to 74 atoms): 62 to 3,886 s each on 16 vCPUs (Intel Xeon).", "r²SCAN+rVV10 single point of a slab in our DFT code (74 atoms): 674 s on 60 vCPUs (Intel Xeon).", "r²SCAN+rVV10 single point of a slab in our DFT code, 2 runs (32 to 42 atoms): 125 to 368 s each on 16 vCPUs (Intel Xeon)."]}